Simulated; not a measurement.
{"film": "amorphous In–Ga oxide (In:Ga = 1:5)", "defect": "one H in an oxygen vacancy", "series": "Single H atoms in oxygen vacancies in amorphous In–Ga oxide (In:Ga = 1:5), from site to site", "method": "Plane-wave PAW DFT in our DFT code, at the one k-point (¼, ¼, ¼) and at the film's own fixed lattice. r²SCAN found the structures, with the middle of a smooth cutoff at 330 eV in the searches and then at 540 eV. HSE06, DD-PBE0 and HISS are single points at those structures, at 510 eV. DD-PBE0 has 1/ε∞ = 0.298 of exact exchange, by the film's calculated ε∞, and HISS is a double range-separated hybrid. An even number of electrons was relaxed without spin, and then tested for a lower magnetic state in r²SCAN, but in the hybrids only at saddles with a narrow gap. \"HSE06, relaxed\" is no single point, but has each structure converged again in HSE06. At each charge DFT relaxed starting structures about the site, and for a full shell that stayed there a learned potential proposed more. The lowest form at the site was taken, which needn't be the lowest in the cell. Where hops were searched, it then settled, step by step, into any lower minimum that it reaches with its electrons kept, either over less than 0.2 eV or, if that minimum is no hop away, by a way no higher than its lowest hop. Values are for the settled form unless they say otherwise. Only forms with the H on metal were searched, and a hydroxyl beside trapped electrons may lie lower. Further electrons count as the defect's if a metal within 4.2 Å of the H has a good share of them, so their trap may be a new bond beside it. Some starts at −1 moved metals or an O by 1 to 3 Å to make room for one, and how fast such a form arises is unknown. The learned potential followed up only the first round of those starts, and only where that gave a new or lower form. A hop moves an O or H by over 1.5 Å to another site, or changes what an H is bonded to. It keeps any trapped electrons at every minimum and saddle on its way, and in r²SCAN has a barrier back of at least 0.15 eV. Its barrier is r²SCAN's highest saddle over the start, with no zero-point energy or correction for images. Where it has several, those within 0.1 eV of that one were tested too, and some lower ones, as where its prefactor is large. Its rate adds the waiting time over any of them that lengthens the wait by a quarter or more in some method. An untested one may still be the slowest. A rate is along that one way, and counts no time in any minimum but the start. A hop's end may fall further. A single hop may be undone, so these aren't the activation energies of diffusion. Climbing-image nudged elastic bands (NEBs) ran towards the likeliest neighbouring minima. A saddle was sought at each hump, and any that converged was relaxed down both sides, until saddles, or NEBs with no hump, joined the two ends, or a few rounds had run. The lowest hops found are given, with each sort of end in turn. Rates are from harmonic transition-state theory with quantum modes and no thermal expansion, times Skodje and Truhlar's tunnelling factor for a parabolic barrier. A prefactor is one saddle's rate divided by exp(−barrier/kT), so it includes the zero-point energy, which the barrier leaves out. Every method's rate has r²SCAN's prefactor, in which any other mode within 15 cm⁻¹ of zero counts as 15. The modes are the whole cell's, at the lower cutoff. Structures and charges are r²SCAN's. In, Ga and Zn count as bonded to O within 2.65, 2.35 and 2.5 Å, and to H within 2.45, 2.2 and 2.25. A bond to O is broken or made if it passes that by 0.15 Å on both sides. Coordinates are in Å from the O, the vacant site, the H or the middle of two H.", "film's_making": "The film is modelled by 8 cubic, periodic and stoichiometric cells of 180 atoms, with no surface and no hydrogen of their own. A learned potential cooled each from a melt, at 10 K/ps from 1,900 to 700 K, at no pressure. r²SCAN relaxed the cells to zero pressure, though a cube keeps a shear stress of about 1 GPa, and aged them: it put a vacancy (neutral, and +2) or a proton at each O, or a hydride beside each metal atom, relaxed, undid that and relaxed again, and kept any form that was over 0.04 eV lower with no O–O or metal–metal bond. A wider search can still find lower ones. A sputtered or ALD film isn't made so, and its structure may differ.", "known_errors": "At 34 sites r²SCAN's search was repeated with twice the effort and another seed. Of their 50 lowest barriers, 37 stayed within 0.05 eV. The rest moved by a median of 24%, and three several-fold, mostly as the defect began in another form. At the full cutoff and with opposite finite differences, 12 hops' r²SCAN prefactors moved by 0.08 of a decade (root mean square; 20%), but the harmonic approximation itself wasn't tested. Converged again in cells eight times as large, in r²SCAN at the lower cutoff, 61 barriers moved by 0.10 eV (root mean square; 12% of their mean), and most where the defect rearranges the film widely. Nine more had saddles whose filled level lay over r²SCAN's conduction edge or within 0.3 eV of it, and at least four of those ionised. Even with their electrons kept at the defect, the nine fell by 25% on average (17% in HSE06 at those structures), and two by over 75%. At the same structures, 31 r²SCAN barriers differed in VASP by 0.05 eV (root mean square; 6%). Against the RPA at the same structures, 36 barriers of defects with H were on average 12% lower in r²SCAN, and 7 to 8% in HSE06 and DD-PBE0, while HISS's scattered by 12%. For 24 of bare vacancies, the root mean square difference was 5% in HSE06 and DD-PBE0, 10% in r²SCAN and 14% in HISS.", "lab_check": "We found no measured barrier or rate that is known to be this defect's, so these values are unchecked. Models of films' anneals and transistors' drift that were built on like calculations have missed their tests against measurements.", "cell": {"atoms": "In12 Ga60 O108", "side_Å": 13.06, "film's_density_g/cm³": 5.5}, "site": "cell 4, site 106 (Ga4), an O that was chosen at random, apart from its cell's others", "charges": [{"charge": "+1", "start": {"vacant_O_site_in_the_perfect_film": {"its_metals_(and_how_many_O_each_has)": "Ga at 1.86 Å (4 O), Ga at 1.97 Å (5 O), Ga at 2.11 Å (5 O), Ga at 2.30 Å (5 O)", "Bader_charge_e": -1.32, "electron's_potential_energy_over_the_mean_at_O_eV": 0.03}, "hydrogen_is": "H on metal", "hydrogen": [{"nearest_O_Å": 2.593, "its_metals": "Ga at 1.59 Å (3 O)", "Bader_charge_e": -0.45}]}, "search": "36 relaxations at neighbouring places, 32 NEBs and 39 saddles", "hops": [{"hop": "from H on metal to a hydroxyl", "saddles_on_the_way": 2, "H_moves_Å": [2.21], "film's_change": {"furthest_move": "O by 0.90 Å", "move_over_0.5_Å": "6 O, 1 In and 1 Ga", "bonds_broken": "1 In–O and 3 Ga–O", "bonds_made": "1 In–O and 3 Ga–O"}, "saddle": {"its_unstable_mode_moves_most": "H", "hydrogen": [{"nearest_O_Å": 1.307, "next_O_Å": 2.6, "between_those_O_Å": 2.93, "nearest_O's_metals": "Ga at 1.84 Å (4 O), Ga at 1.88 Å (4 O)", "its_metals": "Ga at 1.78 Å (3 O)", "Bader_charge_e": 0.11}], "atoms_within_3.5_Å_of_the_moving_H_xyz": "H 0.00 0.00 0.00; O -0.50 -1.19 0.23; Ga 0.82 1.39 0.76; Ga 0.98 -1.98 -0.61; Ga -0.59 -0.88 2.04; O 0.81 0.18 2.46; O 0.94 -1.30 -2.32; Ga 1.02 0.61 -2.71; O -0.58 2.38 1.69; O -0.80 0.91 -2.88; O 2.13 -2.34 0.87; O -2.41 -0.53 2.28; O 2.17 2.58 0.49"}, "end": {"hydrogen_is": "a hydroxyl", "hydrogen": [{"nearest_O_Å": 0.97, "next_O_Å": 2.36, "between_those_O_Å": 3.3, "nearest_O's_metals": "Ga at 1.85 Å (4 O), Ga at 2.07 Å (5 O)", "Bader_charge_e": 0.6}], "trapped_electrons": {"of_the_highest_filled_level": "Ga with 3 O has 35% (and gains 0.97 e)"}}, "end_over_the_start_eV": {"r²SCAN": 0.71, "HSE06": 0.74, "DD-PBE0": 0.81, "HISS": 0.97, "HSE06, relaxed": 0.73}, "barrier_eV": {"r²SCAN": 1.31, "HSE06": 1.35, "DD-PBE0": 1.41, "HISS": 1.52, "HSE06, relaxed": 1.34}, "barrier's_range_across_methods": {"eV": 0.21, "percent_of_their_mean": 15}, "notes": ["It has no rates, as the start or the saddle has another imaginary mode, or the saddle none."]}, {"hop": "from H on metal to a hydroxyl", "saddles_on_the_way": 1, "H_moves_Å": [2.4], "film's_change": {"furthest_move": "O by 0.87 Å", "move_over_0.5_Å": "1 O"}, "saddle": {"its_unstable_mode_moves_most": "H", "hydrogen": [{"nearest_O_Å": 1.386, "next_O_Å": 2.54, "between_those_O_Å": 2.83, "nearest_O's_metals": "Ga at 1.87 Å (4 O), Ga at 2.06 Å (6 O), Ga at 2.12 Å (5 O)", "its_metals": "Ga at 1.75 Å (3 O)", "Bader_charge_e": 0.06}], "atoms_within_3.5_Å_of_the_moving_H_xyz": "H 0.00 0.00 0.00; O -0.68 1.16 -0.33; Ga 0.84 -0.44 1.47; Ga -1.78 1.20 1.18; O -0.63 0.48 2.42; Ga 1.03 -1.25 -2.06; O -0.78 -1.01 -2.39; O 2.26 0.70 1.35; Ga -1.07 0.95 -2.35; O 0.85 0.83 -2.52; O 2.73 -0.66 -1.35; O -3.01 -0.20 0.99; Ga -0.09 3.19 -0.51", "imaginary_wavenumber_cm⁻¹": 1286}, "end": {"hydrogen_is": "a hydroxyl", "hydrogen": [{"nearest_O_Å": 0.994, "next_O_Å": 1.8, "between_those_O_Å": 2.78, "nearest_O's_metals": "Ga at 1.90 Å (4 O), Ga at 2.15 Å (5 O), Ga at 2.21 Å (6 O)", "Bader_charge_e": 0.6}], "trapped_electrons": {"of_the_highest_filled_level": "Ga with 3 O has 31% (and gains 0.91 e), Ga with 4 O has 10% (and gains 0.24 e)", "closest_of_those_metals": "Ga–Ga at 2.90 Å, against 3.43 in the perfect film"}}, "end_over_the_start_eV": {"r²SCAN": 0.68, "HSE06": 0.64, "DD-PBE0": 0.69, "HISS": 0.83, "HSE06, relaxed": 0.64}, "barrier_eV": {"r²SCAN": 1.52, "HSE06": 1.62, "DD-PBE0": 1.7, "HISS": 1.88, "HSE06, relaxed": 1.62}, "barrier's_range_across_methods": {"eV": 0.35, "percent_of_their_mean": 21}, "zero-point_change_eV": -0.07, "rates": {"100 °C": {"prefactor_THz": 380.0, "log10_of_the_rate_per_second": {"r²SCAN": -6.0, "HSE06": -7.3, "DD-PBE0": -8.4, "HISS": -10.7, "HSE06, relaxed": -7.3}, "range_in_decades": 4.7, "H's_rate_over_D's": 3.8}, "250 °C": {"prefactor_THz": 120.0, "log10_of_the_rate_per_second": {"r²SCAN": -0.6, "HSE06": -1.5, "DD-PBE0": -2.3, "HISS": -4.0, "HSE06, relaxed": -1.6}, "range_in_decades": 3.4, "H's_rate_over_D's": 2.2}, "400 °C": {"prefactor_THz": 77.0, "log10_of_the_rate_per_second": {"r²SCAN": 2.5, "HSE06": 1.7, "DD-PBE0": 1.2, "HISS": -0.2, "HSE06, relaxed": 1.7}, "range_in_decades": 2.6, "H's_rate_over_D's": 1.8}}}, {"hop": "H moves among the metals", "saddles_on_the_way": 2, "H_moves_Å": [5.08], "film's_change": {"furthest_move": "In by 1.42 Å", "move_over_0.5_Å": "3 In, 7 Ga and 18 O", "bonds_broken": "5 In–O and 8 Ga–O", "bonds_made": "2 In–O and 9 Ga–O"}, "saddle": {"its_unstable_mode_moves_most": "H", "hydrogen": [{"nearest_O_Å": 2.09, "its_metals": "Ga at 1.64 Å (4 O), Ga at 1.91 Å (4 O)", "Bader_charge_e": -0.45}], "atoms_within_3.5_Å_of_the_moving_H_xyz": "H 0.00 0.00 0.00; Ga -1.23 0.96 0.47; Ga -0.04 -0.11 -1.90; O 1.73 -0.67 -0.97; O -1.73 0.67 -1.38; O 0.06 2.13 1.22; O -1.47 0.02 2.15; Ga 0.97 -2.35 -0.67; O -0.82 -2.65 -0.18; O 0.01 -1.87 -2.39; Ga 1.40 1.49 2.32; Ga 3.23 0.24 -0.45; O 2.72 0.30 1.92; O -3.07 1.35 0.87; Ga -1.77 -2.68 1.37; O 1.94 -2.74 0.97", "imaginary_wavenumber_cm⁻¹": 168}, "end": {"hydrogen_is": "H on metal", "hydrogen": [{"nearest_O_Å": 2.519, "its_metals": "Ga at 1.55 Å (3 O)", "Bader_charge_e": -0.4}]}, "end_over_the_start_eV": {"r²SCAN": 0.19, "HSE06": 0.16, "DD-PBE0": 0.15, "HISS": 0.11, "HSE06, relaxed": 0.16}, "barrier_eV": {"r²SCAN": 2.28, "HSE06": 2.27, "DD-PBE0": 2.29, "HISS": 2.4, "HSE06, relaxed": 2.27}, "barrier's_range_across_methods": {"eV": 0.12, "percent_of_their_mean": 5}, "zero-point_change_eV": 0.0, "rates": {"100 °C": {"prefactor_THz": 42.0, "log10_of_the_rate_per_second": {"r²SCAN": -17.1, "HSE06": -17.1, "DD-PBE0": -17.3, "HISS": -18.7, "HSE06, relaxed": -17.1}, "range_in_decades": 1.7, "H's_rate_over_D's": 1.0}, "250 °C": {"prefactor_THz": 47.0, "log10_of_the_rate_per_second": {"r²SCAN": -8.3, "HSE06": -8.2, "DD-PBE0": -8.4, "HISS": -9.4, "HSE06, relaxed": -8.2}, "range_in_decades": 1.2, "H's_rate_over_D's": 1.0}, "400 °C": {"prefactor_THz": 50.0, "log10_of_the_rate_per_second": {"r²SCAN": -3.3, "HSE06": -3.3, "DD-PBE0": -3.5, "HISS": -4.2, "HSE06, relaxed": -3.3}, "range_in_decades": 0.9, "H's_rate_over_D's": 1.0}}}]}], "note_on_the_runs": "A run of rough relaxations has up to four, with the time of all and the steps of the longest.", "run_times": ["rough r²SCAN relaxations of a search, in our DFT code, 9 runs (180 atoms): 545 to 1,406 s each on 4 vCPUs (AMD EPYC, Intel Xeon).", "rough r²SCAN bands, with their saddles and descents, in our DFT code, 30 runs (180 atoms): 234 to 7,973 s each on 4 vCPUs (AMD EPYC, Intel Xeon).", "rough r²SCAN bands, with their saddles and descents, in our DFT code, 2 runs (180 atoms): 393 to 1,154 s each on 8 vCPUs (AMD EPYC, Intel Xeon).", "r²SCAN saddle search and single point, in our DFT code, 3 runs (180 atoms): 243 to 532 s each on 8 vCPUs (AMD EPYC, Intel Xeon).", "single points in HSE06, DD-PBE0, HISS, with the search for lower states, in our DFT code, 6 runs (180 atoms): 39 to 60 s each on one H100.", "HSE06 saddle search and single point, in our DFT code, 3 runs (180 atoms): 36 to 46 s each on one H100.", "r²SCAN relaxation and single point, in our DFT code, 3 runs (180 atoms): 496 to 597 s each on 8 vCPUs (Intel Xeon).", "HSE06 relaxation and single point, in our DFT code, 3 runs (180 atoms): 21 to 50 s each on one H100.", "the whole cell's rough r²SCAN force constants, by finite differences, in our DFT code, 4 runs (180 atoms): 207 to 252 s each on one H100."]}